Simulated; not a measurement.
{"formula": "BaSr4Co2N4", "space_group": "P4/ncc", "property": "Bader charges", "method": {"name": "r²SCAN, with Bader's analysis of the density", "program": "our DFT code", "known_error": "In our tests on over 100 crystals, our DFT code's and VASP's mean charges of an element differed by 0.01 e in the median, and by about 0.3 e at most, in perchlorates, where our DFT code's match a calculation with all the electrons."}, "notes": ["A Bader charge is not an oxidation state: in a salt it's usually smaller, and in an alloy it also counts how the atoms share the space.", "Our own script averages the atoms' charges, and gives any maximum of the density on a bond between two like atoms of a non-metal or metalloid to those atoms.", "The remaining notes are on the crystal's structure and ground state.", "r²SCAN can choose the wrong magnetic order, or give one to a crystal that really has none."], "caution": "The crystal's structure or ground state is in some doubt; see the notes after the results.", "structure": {"origin_choice": 2, "cell": {"a": 8.799, "c": 12.404}, "sites": [["Ba", "4c", 0.25, 0.25, 0.1573], ["Sr", "16g", 0.0802, 0.6314, 0.0984], ["Co", "8f", 0.0919, 0.9081, 0.25], ["N", "16g", 0.0576, 0.6354, 0.8887]], "relaxed_in": "r²SCAN", "starting_structure": "a guess, made by putting other elements into another crystal's structure, and relaxing or resizing it with learned potentials"}, "values": {"mean_charges_e": {"Ba": 1.31, "Sr": 1.39, "Co": 0.04, "N": -1.74}, "mean_basin_volumes_Å3": {"Ba": 31.6, "Sr": 20.4, "Co": 23.4, "N": 20.0}}, "ground_state": {"method": "r²SCAN", "program": "our DFT code", "energy_above_hull_meV_per_atom": 0, "magnetic_order": "antiferromagnetic"}, "notes_on_the_results": {"notes": ["The remaining notes are on the crystal's structure and ground state.", "Without a U, the gap in r²SCAN of a compound with moments on an open d shell can be several times too narrow."]}, "run_times": {"this_property": ["Our DFT code, r²SCAN single point with Bader charges (44 atoms, 36 k-points, spin-polarised): 3.9 min on 16 vCPUs (Intel Xeon)."]}}